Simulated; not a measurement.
{"series": "The antiphase boundary on (1 1 0) in zinc-blende SiC, by free carriers", "what_changes": "the free carriers", "about": "These values are gathered from the members' own records, and the series may have further members that aren't given here. A pair of members is compared in the methods that have both. The methods disagree on it if two put it in opposite orders, each by more than any stated margin, and it's otherwise too close to tell if one is within that margin. Signs are counted likewise. A percentage is null where the mean size is within the margin. Agreement between methods doesn't show that they're right.", "quantities": [{"quantity": "the fault's energy, in mJ/m²", "methods_and_checks": [{"for": ["10×10²⁰ free electrons per cm³", "2×10²⁰ free electrons per cm³", "2×10²⁰ free holes per cm³", "10×10²⁰ free holes per cm³"], "about": "r²SCAN relaxed a member in the DFT code, with plane waves and PAW, and any other functional is a single point on that structure, scaled to its own volume but for HSE06 and TASK. The carriers have a uniform background of opposite charge in place of dopants, in the neutral crystal's lattice. The smearing weakens their binding, and a deep level can draw only on the carriers of this short cell. Boundaries of this sort haven't been checked against measurements. The effect of strain or of carriers hasn't been checked against measurements."}, {"for": ["none"], "about": "r²SCAN relaxed a member in the DFT code, with plane waves and PAW, and any other functional is a single point on that structure, scaled to its own volume but for HSE06 and TASK. Boundaries of this sort haven't been checked against measurements."}], "members": [{"member": "10×10²⁰ free electrons per cm³", "note": "In HSE06 the DFT code warned of excitonic_instability. That is a numerical caution on a cell with little or no gap, and not a finding.", "r2SCAN": 2275.0, "HSE06": 2194.0, "PBEsol": 2023.0, "LDA": 2088.0}, {"member": "2×10²⁰ free electrons per cm³", "note": "In HSE06 the DFT code warned of excitonic_instability. That is a numerical caution on a cell with little or no gap, and not a finding.", "r2SCAN": 2267.0, "HSE06": 2184.0, "PBEsol": 2012.0, "LDA": 2076.0}, {"member": "none", "r2SCAN": 2264.0, "HSE06": 2180.0, "PBEsol": 2008.0, "LDA": 2073.0}, {"member": "2×10²⁰ free holes per cm³", "note": "In HSE06 the DFT code warned of excitonic_instability. That is a numerical caution on a cell with little or no gap, and not a finding.", "r2SCAN": 2190.0, "HSE06": 2100.0, "PBEsol": 1938.0, "LDA": 1999.0}, {"member": "10×10²⁰ free holes per cm³", "note": "In HSE06 the DFT code warned of excitonic_instability. That is a numerical caution on a cell with little or no gap, and not a finding.", "r2SCAN": 1991.0, "HSE06": 1861.0, "PBEsol": 1748.0, "LDA": 1800.0}], "agreement": {"margin": 2.0, "all methods": {"on_each_member's_sign": {"agree": 5, "disagree": 0}, "on_each_pair's_order": {"agree": 10, "disagree": 0}}, "HSE06 against r2SCAN": {"on_each_member's_sign": {"agree": 5, "disagree": 0}, "on_each_pair's_order": {"agree": 10, "disagree": 0}, "mean_difference": -93.6, "mean_absolute_difference_as_percent_of_the_mean_size": 4.3, "mean_absolute_difference_in_changes_between_members_as_percent_of_their_mean_size": 16.3}, "PBEsol against r2SCAN": {"on_each_member's_sign": {"agree": 5, "disagree": 0}, "on_each_pair's_order": {"agree": 10, "disagree": 0}, "mean_difference": -252.0, "mean_absolute_difference_as_percent_of_the_mean_size": 11.4, "mean_absolute_difference_in_changes_between_members_as_percent_of_their_mean_size": 4.5}, "LDA against r2SCAN": {"on_each_member's_sign": {"agree": 5, "disagree": 0}, "on_each_pair's_order": {"agree": 10, "disagree": 0}, "mean_difference": -190.0, "mean_absolute_difference_as_percent_of_the_mean_size": 8.7, "mean_absolute_difference_in_changes_between_members_as_percent_of_their_mean_size": 1.2}}}]}